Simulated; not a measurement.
{"reaction": "ZrCl4 + SiH3 → ZrCl3 + SiH3Cl", "what": "Abstraction in the gas: SiH3 takes Cl from Zr.", "about": "One reaction of two uncharged molecules in the gas. The first is a precursor for atomic layer or chemical vapour deposition, a fragment of one or the product of its earlier exchanges, and the other a co-reactant, etchant, by-product or radical that it may meet. Such reactions run where doses overlap, and are only analogues of those on a surface. The reaction was listed by rule, so the same pair may react faster in another way, and its molecules may never have been made. Each is taken as a monomer, though some, such as BH3 and many of Al's, dimerise. Formulas show which atoms are joined, and no multiple bonds.", "method": {"program": "PySCF 2.15.1, in Gaussian basis sets with density fitting. Elements beyond Kr have scalar-relativistic core potentials, and lighter ones no relativity.", "search": "The learned potential OrbMol-v2 searched each molecule's shapes, conformers and spins. It sought the path from random guesses with the bonds half made, and by drawing the free molecules together, and followed each saddle down on both sides. Isomers of one complex are taken to interconvert freely.", "structures": "The lowest few forms of each molecule and the lowest path's saddles were relaxed in ωB97X-D3(BJ), in def2-TZVP with def2-SVP on C and H. So were that path's intermediates, and the reactants' complex and the deepest one where the potential binds them by over 34 kJ/mol, in one whole spin. That functional also gave the harmonic vibrations (by finite differences), the dipoles, the Mayer bond orders and the Hirshfeld charges, whose free atoms are spherical, spin-restricted Hartree–Fock ones.", "energies": "Single points on those structures in def2-TZVPD, with no counterpoise correction. ωB97M-V is the main method, and each molecule has the spin that is lowest in it. Open shells are unrestricted, and so is a singlet saddle, pair's complex or molecule with a partly filled d shell, where ωB97X-D3(BJ) finds that lower. Those states were tested for stability only in that functional, from which the others start. The d⁰ molecules of Cr, Ru and Os were tested too, unless a doubt says otherwise, but are taken as open shells only where all four functionals prefer that by 8 kJ/mol or more, since exact exchange favours it. Other singlet molecules are restricted and untested. r²SCAN has no exact exchange, and usually puts barriers too low. Spin–orbit coupling is left out, but for the levels of free O, OH and halogen atoms, which are from separate first-order PBE0 runs in our DFT code.", "CCSD(T)": "On restricted Hartree–Fock orbitals with a frozen core, in def2-TZVPP, plus MP2's change on going to def2-QZVPP. It isn't extrapolated to a complete basis. Transition metals' outer s and p shells, and the d shells of Ga to Br and In to I, are correlated in these valence bases with no counterpoise correction, which overbinds their saddles and complexes (by up to 26 kJ/mol, or 39%, in a few tests in MP2).", "thermal_terms": "Ideal gases at 1 bar, of rigid rotors with unscaled harmonic vibrations, each in one conformer. The entropy of modes under about 100 cm⁻¹ is damped by Grimme's formula. All the methods share these terms.", "rates": "Transition-state theory from the free reactants over each saddle, with Eckart's tunnelling. That is in series with their meeting, as hard spheres 5 Å across, and with the products' parting, by detailed balance with such a meeting (or for a single product, with its falling apart at kT/h). They're forward rates, in the limit of high pressure, with any complex in a steady state. An error of 10 kJ/mol changes one eightfold at 300 °C. The shared entropies' error can be tenfold too, and isn't in the spread."}, "known_errors": ["Against measurements on small molecules, ωB97M-V missed three of our five marks. Its reaction enthalpies are off by 7 kJ/mol on average (8%) in 27 cases with no transition metal, which passed, and by 20 (24%) in 14 with one, which missed. Its 16 rates of abstraction are off threefold on average, which passed. Its 12 other rates are off twentyfold, and their changes between like cases by 106%, which missed. The worst are its only two of transition metals: Ti(NMe2)4 with NH3 is ten million times too slow, for no known reason, and Fe(CO)4 with H2, which changes spin, 20,000 times too fast. Its 20 activation energies are off by 7 kJ/mol (42%), which missed. In that order CCSD(T), which lacks that Ti case, is off by 6%, 16%, elevenfold, eightfold and 21%. Four more cases have no calculated rate. Nearly all the rates are of silanes and germanes, and none is of Mo, W, Ru, Rh or Ir, nor of an exchange between centres, a silylation, an addition to an oxo or a transfer of O.", "In 47 random cases with a rate, most of them small, a separate search from other random starts gave one over ten times higher in 1 (2%), by 300,000 times, and over ten times lower in 2.", "DFT refines only the potential's lowest saddle for a stage, unless that fails. "], "molecules": {"ZrCl4": {"spin": "singlet", "reacting_bonds": ["Zr–Cl 2.31 Å, order 1.12"], "charges_e": ["Zr +0.63"], "dipole_D": 0.01, "symmetry_number": 12}, "SiH3": {"spin": "doublet", "dipole_D": 0.01, "symmetry_number": 3}, "ZrCl3": {"spin": "doublet", "charges_e": ["Zr +0.58"], "dipole_D": 0.01, "symmetry_number": 6}, "SiH3Cl": {"spin": "singlet", "reacting_bonds": ["Si–Cl 2.05 Å, order 1.13"], "charges_e": ["Si +0.34"], "dipole_D": 1.34, "symmetry_number": 3}}, "reaction_enthalpy_at_298_K_kJ_mol": {"ωB97M-V": 9.1, "PW6B95-D3(BJ)": 21.3, "PBE0-D3(BJ)": 26.3, "r²SCAN-D4": 38.1, "CCSD(T)": 24.0, "range": "29.0 kJ/mol, 122% of their mean size", "signs": "agree"}, "of_which_zero_point_kJ_mol": 8.8, "reaction_entropy_at_298_K_J_mol_K": 12.8, "ωB97M-V_reaction_free_energy_at_1_bar_kJ_mol": {"100 °C": 4.4, "200 °C": 3.3, "300 °C": 2.4, "400 °C": 1.5}, "paths": [{"whole_spin": "doublet", "tries": 192, "path": "The lowest found. A lower one may exist.", "stages": [{"saddle_between": "the reactants' complex and the products' complex, by descents in DFT", "imaginary_mode_cm-1": "122i", "enthalpy_over_the_free_reactants_at_298_K_kJ_mol": {"ωB97M-V": 11.2, "PW6B95-D3(BJ)": 4.3, "PBE0-D3(BJ)": 3.4, "r²SCAN-D4": 10.8, "CCSD(T)": 22.1, "range": "18.7 kJ/mol, 181% of their mean size", "signs": "agree"}, "of_which_zero_point_kJ_mol": 7.6, "entropy_at_298_K_J_mol_K": -128.9, "parting": ["Zr–Cl 2.50 Å, order 0.61"], "forming": ["Si–Cl 2.36 Å, order 0.60"], "other_bonds_between_the_two": ["Zr–Si 2.81 Å, order 0.53"], "charge_on_the_first_reactants_atoms_e": -0.12, "spin_on_them": 0.63, "structure_Å": "Zr 0.00 0.00 0.00; Cl -0.08 1.54 1.77; Cl -1.78 0.51 -1.41; Cl -0.09 -2.49 -0.19; Cl 2.16 0.20 -0.86; Si -0.66 -1.85 2.01; H -0.99 -3.26 2.30; H 0.45 -1.42 2.89; H -1.92 -1.05 2.12"}], "lowest_complexes_found": [{"what": "the reactants' complex", "enthalpy_over_the_free_reactants_at_298_K_kJ_mol": {"ωB97M-V": -18.5, "PW6B95-D3(BJ)": -29.0, "PBE0-D3(BJ)": -28.2, "r²SCAN-D4": -22.8, "range": "10.5 kJ/mol, 43% of their mean size", "signs": "agree"}, "entropy_at_298_K_J_mol_K": -133.3, "parting": ["Zr–Cl 2.33 Å, order 1.07"], "forming": ["Si–Cl 3.31 Å, order 0.04"], "other_bonds_between_the_two": ["Zr–Si 3.01 Å, order 0.34"], "charge_on_the_first_reactants_atoms_e": -0.09, "spin_on_them": 0.37}]}], "rates": {"°C": [100, 200, 300, 400], "log10_rate_constant_cm3_per_molecule_and_s": {"ωB97M-V": [-14.7, -14.3, -13.9, -13.6], "PW6B95-D3(BJ)": [-13.8, -13.5, -13.3, -13.1], "PBE0-D3(BJ)": [-13.7, -13.4, -13.2, -13.0], "r²SCAN-D4": [-14.8, -14.2, -13.9, -13.6], "CCSD(T)": [-16.3, -15.5, -14.9, -14.5], "range": [2.6, 2.1, 1.7, 1.5]}, "ωB97M-V_log10_chance_per_collision": [-5.4, -4.9, -4.6, -4.4], "ωB97M-V_limited_at_300_°C_by": "a saddle", "ωB97M-V_tunnelling_factor_at_the_highest_saddle": [1.0, 1.0, 1.0, 1.0]}, "run_times": ["search over shapes, conformers and spins, with the learned potential OrbMol-v2, 4 runs (4 to 5 atoms): 10 to 13 s each on 4 vCPUs (AMD EPYC, Intel Xeon).", "ωB97X-D3(BJ) relaxations and vibrations, and single points in four functionals, in PySCF (5 atoms): 164 s on 8 vCPUs (AMD EPYC).", "ωB97X-D3(BJ) relaxations and vibrations, and single points in four functionals, in PySCF, 2 runs (4 to 5 atoms): 22 to 37 s each on 4 vCPUs (AMD EPYC).", "ωB97X-D3(BJ) relaxations and vibrations, and single points in four functionals, in PySCF (4 atoms): 292 s on 16 vCPUs (Intel Xeon).", "search for a reaction's path, with the learned potential OrbMol-v2, 2 runs (9 atoms): 162 to 232 s each on 16 vCPUs (AMD EPYC).", "ωB97X-D3(BJ) saddle search and vibrations, and single points in four functionals, in PySCF (9 atoms): 2,528 s on 8 vCPUs (AMD EPYC).", "ωB97X-D3(BJ) relaxation of a complex, its vibrations, and single points in four functionals, in PySCF (9 atoms): 953 s on 8 vCPUs (AMD EPYC).", "CCSD(T) in a triple-zeta basis, and MP2 in that and a quadruple-zeta one, in PySCF (9 atoms): 9,394 s on 16 vCPUs (AMD EPYC).", "CCSD(T) in a triple-zeta basis, and MP2 in that and a quadruple-zeta one, in PySCF, 2 runs (4 to 5 atoms): 273 to 976 s each on 8 vCPUs (AMD EPYC).", "CCSD(T) in a triple-zeta basis, and MP2 in that and a quadruple-zeta one, in PySCF, 2 runs (4 to 5 atoms): 16 to 24 s each on 4 vCPUs (AMD EPYC)."]}